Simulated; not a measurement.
{"series": "Adsorption of ethyl compounds, EtX, on fluorinated monoclinic HfO₂(-111), with 18.3 F per nm², beyond DFT", "what_changes": "the head group X", "about": "These values are gathered from the members' own records, and the series may have further members that aren't given here. A pair of members is compared in the methods that have both. The methods disagree on it if two put it in opposite orders, each by more than any stated margin, and it's otherwise too close to tell if one is within that margin. Signs are counted likewise. A percentage is null where the mean size is within the margin. Agreement between methods doesn't show that they're right.", "quantities": [{"quantity": "adsorption energy, in eV", "methods_and_checks": ["Plane-wave PAW DFT, with one adsorbate in a periodic slab's cell. A learned potential proposed the poses, r²SCAN+rVV10 relaxed the best, and the other functionals took its lowest structure, which they relaxed again on metals and left as it was elsewhere, so another form may be lower in them. Each value is for the lowest structure found in which the adsorbate stays whole, counted from the clean slab and the free adsorbate, and is negative for binding. A member that reacted in every start, or in effect in its lowest structure, is missing. Reactions weren't searched for and no barrier was calculated, so a member with no remark on a lower product may be only metastable too. Members can also differ in their cell, as each one's coverage shows, and unlike surfaces in their slab's thickness and in how fully they're ended. The methods beyond DFT are single points on r²SCAN+rVV10's structures. The RPA takes the whole slab and PBEsol's orbitals, and rSE adds renormalised single excitations. A CCSD(T)-corrected value is RPA+rSE's on the slab, or failing that r²SCAN+rVV10's, plus CCSD(T)'s difference from it on a capped cluster."], "members": [{"member": "EtOH", "note": "0.8 per nm²; O bonded to the surface's Hf at 2.23 Å, hydrogen-bonded, with 1 Hf–F bond of the slab opened; counted from a metastable form of the clean slab; in r²SCAN+rVV10 its class is unchecked against measurements; in RPA+rSE its class is unchecked against measurements", "RPA+rSE": -1.43, "RPA": -1.35, "r²SCAN+rVV10": -1.45, "rev-vdW-DF2": -1.22, "RPBE-D3": -0.97, "HSE06-D3": -1.43, "ωB97M-V": -1.45}, {"member": "EtSH", "note": "0.8 per nm²; S bonded to the surface's Hf at 2.91 Å, with 1 Hf–F bond of the slab opened; counted from a metastable form of the clean slab; in r²SCAN+rVV10 its class is unchecked against measurements; in RPA+rSE its class is unchecked against measurements", "RPA+rSE": -0.94, "RPA": -0.84, "r²SCAN+rVV10": -0.95, "rev-vdW-DF2": -0.77, "RPBE-D3": -0.64, "HSE06-D3": -1.03, "ωB97M-V": -0.93}], "agreement": {"margin": 0.05, "all methods": {"on_each_member's_sign": {"agree": 2, "disagree": 0}, "on_each_pair's_order": {"agree": 1, "disagree": 0}}, "RPA against RPA+rSE": {"on_each_member's_sign": {"agree": 2, "disagree": 0}, "on_each_pair's_order": {"agree": 1, "disagree": 0}, "mean_difference": 0.09, "mean_absolute_difference_as_percent_of_the_mean_size": 7.6, "mean_absolute_difference_in_changes_between_members_as_percent_of_their_mean_size": 4.1}, "r²SCAN+rVV10 against RPA+rSE": {"on_each_member's_sign": {"agree": 2, "disagree": 0}, "on_each_pair's_order": {"agree": 1, "disagree": 0}, "mean_difference": -0.015, "mean_absolute_difference_as_percent_of_the_mean_size": 1.3, "mean_absolute_difference_in_changes_between_members_as_percent_of_their_mean_size": 2.0}, "rev-vdW-DF2 against RPA+rSE": {"on_each_member's_sign": {"agree": 2, "disagree": 0}, "on_each_pair's_order": {"agree": 1, "disagree": 0}, "mean_difference": 0.19, "mean_absolute_difference_as_percent_of_the_mean_size": 16.0, "mean_absolute_difference_in_changes_between_members_as_percent_of_their_mean_size": 8.2}, "RPBE-D3 against RPA+rSE": {"on_each_member's_sign": {"agree": 2, "disagree": 0}, "on_each_pair's_order": {"agree": 1, "disagree": 0}, "mean_difference": 0.38, "mean_absolute_difference_as_percent_of_the_mean_size": 32.1, "mean_absolute_difference_in_changes_between_members_as_percent_of_their_mean_size": 32.7}, "HSE06-D3 against RPA+rSE": {"on_each_member's_sign": {"agree": 2, "disagree": 0}, "on_each_pair's_order": {"agree": 1, "disagree": 0}, "mean_difference": -0.045, "mean_absolute_difference_as_percent_of_the_mean_size": 3.8, "mean_absolute_difference_in_changes_between_members_as_percent_of_their_mean_size": 18.4}, "ωB97M-V against RPA+rSE": {"on_each_member's_sign": {"agree": 2, "disagree": 0}, "on_each_pair's_order": {"agree": 1, "disagree": 0}, "mean_difference": -0.005, "mean_absolute_difference_as_percent_of_the_mean_size": 1.3, "mean_absolute_difference_in_changes_between_members_as_percent_of_their_mean_size": 6.1}}}]}